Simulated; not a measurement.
{"series": "The ideal strength of fcc crystals in shear on (1 1 1) along [1 -1 0]", "what_changes": "the crystal", "about": "These values are gathered from the members' own records, and the series may have further members that aren't given here. A pair of members is compared in the methods that have both. The methods disagree on it if two put it in opposite orders, each by more than any stated margin, and it's otherwise too close to tell if one is within that margin. Signs are counted likewise. A percentage is null where the mean size is within the margin. Agreement between methods doesn't show that they're right.", "quantities": [{"quantity": "the peak stress, in GPa", "methods_and_checks": ["The ideal strength is the first peak of the true stress against the engineering strain, along a path that keeps the cell's periodicity and the symmetry that the load leaves. It is an upper bound for a crystal with no defects, and real ones usually fail far below it. Each functional followed its own path in VASP 6.6.1 (a patched build). On the cases calculated so far, the main method missed its check against published measurements, most of them taken from abstracts or at second hand: a crystal's lowest limit in shear differed from the stress at an indenter's first pop-in by 38% (1.9 GPa) at the median of 22 crystals, and was the higher in 12, and the order was right in 83% of the pairs whose measurements differ by over 30%."], "members": [{"member": "fcc Al", "note": "In r²SCAN the path becomes unstable at about 15.2% strain and 4.49 GPa, which is 95% of its highest stress, by a soft phonon at q = (0.5, 0.5, 0.5). Beyond that the crystal would leave this path. It may fail there, or turn into a less symmetric form that carries more, which wasn't followed.", "r2SCAN": 4.74, "PBEsol": 3.8, "RPBE": 3.45}, {"member": "fcc Co", "PBEsol": 7.36, "r2SCAN": 5.67, "RPBE": 4.8}, {"member": "fcc Ni", "PBEsol": 7.22, "r2SCAN": 7.46, "RPBE": 5.84}, {"member": "fcc Cu", "r2SCAN": 2.82, "PBEsol": 2.98, "RPBE": 2.37}, {"member": "fcc Ru", "note": "In r²SCAN the path becomes unstable at about 9.4% strain and 14.7 GPa, which is 55% of its highest stress, by a soft phonon at q = (0, 0, 1). Beyond that the crystal would leave this path. It may fail there, or turn into a less symmetric form that carries more, which wasn't followed.", "r2SCAN": 26.6, "PBEsol": 27.4, "RPBE": 23.8}, {"member": "fcc Rh", "r2SCAN": 14.1, "PBEsol": 15.6, "RPBE": 12.7}, {"member": "fcc Pd", "note": "r²SCAN gives the unstrained Pd moments of up to 0.46 μB, which lower it by 13 meV an atom. It isn't a ferromagnet, so that was taken as the functional's error, and its own atoms were given no moments.", "r2SCAN": 2.17, "PBEsol": 2.84, "RPBE": 2.0}, {"member": "fcc Ag", "note": "The peak in r²SCAN and RPBE is under 1.5 GPa. The k-mesh can move a metal's stress by a few tenths of a GPa, so it is rough, and may be a ripple that hides a later peak.", "r2SCAN": 1.49, "PBEsol": 1.79, "RPBE": 1.22}, {"member": "fcc Ir", "note": "In r²SCAN the path becomes unstable at about 11.9% strain and 21.1 GPa, which is 94% of its highest stress, by a soft phonon at q = (0.5, 0.5, 0.5). Beyond that the crystal would leave this path. It may fail there, or turn into a less symmetric form that carries more, which wasn't followed.", "r2SCAN": 22.5, "PBEsol": 23.1, "RPBE": 19.9}, {"member": "fcc Pt", "note": "r²SCAN gives the unstrained Pt moments of up to 0.41 μB, which lower it by 3 meV an atom. It isn't a ferromagnet, so that was taken as the functional's error, and its own atoms were given no moments. The peak in r²SCAN and RPBE is under 1.5 GPa. The k-mesh can move a metal's stress by a few tenths of a GPa, so it is rough, and may be a ripple that hides a later peak. Pt's strength depends on the smearing. In a test of one shear in PBEsol, raising that from 0.2 to 0.35 eV raised the peak by 14%.", "r2SCAN": 1.25, "PBEsol": 2.06, "RPBE": 1.42}, {"member": "fcc Au", "note": "The peak in r²SCAN, PBEsol and RPBE is under 1.5 GPa. The k-mesh can move a metal's stress by a few tenths of a GPa, so it is rough, and may be a ripple that hides a later peak.", "r2SCAN": 0.64, "PBEsol": 0.86, "RPBE": 0.6}], "agreement": {"margin": 0.2, "all methods": {"on_each_member's_sign": {"agree": 11, "disagree": 0}, "on_each_pair's_order": {"agree": 52, "disagree": 1, "too_close_to_tell": 2}}, "PBEsol against r2SCAN": {"on_each_member's_sign": {"agree": 11, "disagree": 0}, "on_each_pair's_order": {"agree": 52, "disagree": 1, "too_close_to_tell": 2}, "mean_difference": 0.506, "mean_absolute_difference_as_percent_of_the_mean_size": 8.9, "mean_absolute_difference_in_changes_between_members_as_percent_of_their_mean_size": 8.9}, "RPBE against r2SCAN": {"on_each_member's_sign": {"agree": 11, "disagree": 0}, "on_each_pair's_order": {"agree": 54, "disagree": 0, "too_close_to_tell": 1}, "mean_difference": -1.03, "mean_absolute_difference_as_percent_of_the_mean_size": 13.1, "mean_absolute_difference_in_changes_between_members_as_percent_of_their_mean_size": 12.2}}}, {"quantity": "the strain at the peak, in per cent", "methods_and_checks": ["The ideal strength is the first peak of the true stress against the engineering strain, along a path that keeps the cell's periodicity and the symmetry that the load leaves. It is an upper bound for a crystal with no defects, and real ones usually fail far below it. Each functional followed its own path in VASP 6.6.1 (a patched build). On the cases calculated so far, the main method missed its check against published measurements, most of them taken from abstracts or at second hand: a crystal's lowest limit in shear differed from the stress at an indenter's first pop-in by 38% (1.9 GPa) at the median of 22 crystals, and was the higher in 12, and the order was right in 83% of the pairs whose measurements differ by over 30%."], "members": [{"member": "fcc Al", "note": "In r²SCAN the path becomes unstable at about 15.2% strain and 4.49 GPa, which is 95% of its highest stress, by a soft phonon at q = (0.5, 0.5, 0.5). Beyond that the crystal would leave this path. It may fail there, or turn into a less symmetric form that carries more, which wasn't followed.", "r2SCAN": 18.6, "PBEsol": 19.4, "RPBE": 19.6}, {"member": "fcc Co", "PBEsol": 14.0, "r2SCAN": 10.5, "RPBE": 12.2}, {"member": "fcc Ni", "PBEsol": 14.0, "r2SCAN": 14.0, "RPBE": 14.0}, {"member": "fcc Cu", "r2SCAN": 12.2, "PBEsol": 12.2, "RPBE": 12.2}, {"member": "fcc Ru", "note": "In r²SCAN the path becomes unstable at about 9.4% strain and 14.7 GPa, which is 55% of its highest stress, by a soft phonon at q = (0, 0, 1). Beyond that the crystal would leave this path. It may fail there, or turn into a less symmetric form that carries more, which wasn't followed.", "r2SCAN": 21.0, "PBEsol": 21.0, "RPBE": 21.0}, {"member": "fcc Rh", "r2SCAN": 14.0, "PBEsol": 15.3, "RPBE": 15.1}, {"member": "fcc Pd", "note": "r²SCAN gives the unstrained Pd moments of up to 0.46 μB, which lower it by 13 meV an atom. It isn't a ferromagnet, so that was taken as the functional's error, and its own atoms were given no moments.", "r2SCAN": 17.5, "PBEsol": 16.5, "RPBE": 17.5}, {"member": "fcc Ag", "note": "The peak in r²SCAN and RPBE is under 1.5 GPa. The k-mesh can move a metal's stress by a few tenths of a GPa, so it is rough, and may be a ripple that hides a later peak.", "r2SCAN": 12.2, "PBEsol": 12.2, "RPBE": 12.2}, {"member": "fcc Ir", "note": "In r²SCAN the path becomes unstable at about 11.9% strain and 21.1 GPa, which is 94% of its highest stress, by a soft phonon at q = (0.5, 0.5, 0.5). Beyond that the crystal would leave this path. It may fail there, or turn into a less symmetric form that carries more, which wasn't followed.", "r2SCAN": 14.0, "PBEsol": 14.9, "RPBE": 14.0}, {"member": "fcc Pt", "note": "r²SCAN gives the unstrained Pt moments of up to 0.41 μB, which lower it by 3 meV an atom. It isn't a ferromagnet, so that was taken as the functional's error, and its own atoms were given no moments. The peak in r²SCAN and RPBE is under 1.5 GPa. The k-mesh can move a metal's stress by a few tenths of a GPa, so it is rough, and may be a ripple that hides a later peak. Pt's strength depends on the smearing. In a test of one shear in PBEsol, raising that from 0.2 to 0.35 eV raised the peak by 14%.", "r2SCAN": 4.4, "PBEsol": 5.6, "RPBE": 5.2}, {"member": "fcc Au", "note": "The peak in r²SCAN, PBEsol and RPBE is under 1.5 GPa. The k-mesh can move a metal's stress by a few tenths of a GPa, so it is rough, and may be a ripple that hides a later peak.", "r2SCAN": 8.3, "PBEsol": 8.8, "RPBE": 8.8}], "agreement": {"margin": 2.0, "all methods": {"on_each_member's_sign": {"agree": 11, "disagree": 0}, "on_each_pair's_order": {"agree": 36, "disagree": 0, "too_close_to_tell": 19}}, "PBEsol against r2SCAN": {"on_each_member's_sign": {"agree": 11, "disagree": 0}, "on_each_pair's_order": {"agree": 36, "disagree": 0, "too_close_to_tell": 19}, "mean_difference": 0.655, "mean_absolute_difference_as_percent_of_the_mean_size": 6.3, "mean_absolute_difference_in_changes_between_members_as_percent_of_their_mean_size": 22.5}, "RPBE against r2SCAN": {"on_each_member's_sign": {"agree": 11, "disagree": 0}, "on_each_pair's_order": {"agree": 39, "disagree": 0, "too_close_to_tell": 16}, "mean_difference": 0.464, "mean_absolute_difference_as_percent_of_the_mean_size": 3.5, "mean_absolute_difference_in_changes_between_members_as_percent_of_their_mean_size": 12.0}}}]}